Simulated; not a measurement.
{"material": "P4₂/mnm IrO₂(110) on Fm-3m SrO(100)", "family": "metals on semiconductors and insulators", "design": {"substrate": "SrO", "film": "IrO2", "fit": 1}, "method": "One abrupt interface between two stoichiometric slabs in vacuum, at 0 K, with the film strained to the substrate. Indices are on the axes of each space group's standard setting. Each crystal was relaxed beforehand in r²SCAN+rVV10 in VASP. The learned potential PET-MAD ranked its faces and endings, and with D3 chose the arrangement, and but for magnetic metals and some other magnets set the film's thinning and inner displacements and each slab's far face, which DFT holds as they are. r²SCAN+rVV10 in our DFT code (PAW, 480 eV, dipole correction) relaxed up to 6 Å on each side of the interface, and the same atoms of each slab alone, for up to three pairs of endings. The values are those of the pair with the highest work of separation less the cost of its two cuts, which is the potential's less what the bare slabs gain in DFT. Band edges are those of the unstrained bulk crystals in HSE06, plus any spin–orbit shift from r²SCAN in VASP, lined up by the atoms' potentials in each slab's middle, and followed to the interface along any field there.", "check_against_measurements": {"summary": "The barriers were compared with published measurements on 249 pairs, whatever face was measured and with a pair's two barriers related by its measured gap, and were 0.45 eV off for electrons and 0.53 for holes (root mean square), with the largest misses on wide gaps. Their differences between two substrates under one metal beat predicting none, though for electrons only narrowly without the gaps of over 5 eV, but those between two metals on one substrate didn't: they were 0.44 eV off against 0.38, though 70% of those measured at 0.2 eV or more had the right sign. The works were compared with those of 62 pairs, mostly from liquid drops on ceramics or glass and then raised by 28% (the median by which the solid metals' calculated surface energies exceed their liquids' measured surface tensions), and were 0.76 J/m² too high on average, most of all on nitrides, SiC and diamond, and their differences were worse than predicting none (1.04 against 0.54 J/m²). The dipole is unchecked. Where two metals' barriers were calculated to differ by 0.65 eV or more, the measured difference was typically a third of that, so a ranking of metals is the calculation's, and may not hold in real contacts. The 25 electron barriers that were calculated at 0.6 eV or less, with 1.5 eV or more for holes, were 0.5 eV too low on average. About a fifth of the library was added after this comparison: most of its magnets, ordered alloys and semimetals, every crystal of over 24 atoms, and those with Pr, Nd or a noble gas. Eleven electron barriers with those metals, seven of them Cr's, were then 0.77 eV off, or 0.43 without Cr on BN, which was 2.2 eV too low. Three more were stopped unfinished.", "properties": {"electron barrier": {"bar": "missed, with an error in a change of substrate of 0.63 eV, against a bar of 0.40 and 1.31 for predicting no change", "least_change_taken_as_resolved": "0.65 eV"}, "hole barrier": {"bar": "missed, with an error in a change of substrate of 0.80 eV, against a bar of 0.40 and 1.71 for predicting no change", "least_change_taken_as_resolved": "0.8 eV"}}, "failed": {"a barrier's change between two metals on one substrate": "an error of 0.44 eV, against a bar of 0.40 and 0.38 for predicting no change", "work of separation": "an error in a change of 1.04 J/m², against a bar of 0.45 and 0.54 for predicting no change"}}, "known_limit": "Against measurements of liquid metals on crystals with a gap, this method's works of separation did worse than predicting no change. They are those of ideal, clean faces, and can be many times the measured ones, above all on diamond, SiC and nitrides. Our DFT code often warns that a k-mesh, which is shifted off Γ, lacks the crystal's symmetry. For 107 bulk crystals with that warning, the HSE06 gaps were within 0.1 eV of VASP's. Its effect on the slabs is untested.", "warnings": ["Nothing tests how far the two crystals would react in time, or whether this interface could be grown. Other faces, endings or oxygen contents can give very different values."], "caution": "Some of these results are doubtful; see the notes after them.", "substrate": {"formula": "SrO", "space_group": "Fm-3m", "lattice_lengths_A": [5.149, 5.149, 5.149], "face": "(100)", "cells_in_the_ending": 1, "outer_planes_before_relaxing": "SrO, SrO at 2.6 Å", "on_the_relaxed_bare_face": "each element's outermost atom lies at a depth of 0.0 Å for Sr and 0.1 Å for O", "hse06_gap_eV": 4.77, "r2scan_rvv10_gap_without_spin_orbit_coupling_eV": 3.75, "spin_orbit_coupling_included": true, "bare_ionisation_energy_eV": 4.81, "bare_electron_affinity_eV": 0.04}, "film": {"formula": "IrO2", "space_group": "P4_2/mnm", "lattice_lengths_A": [4.47, 4.47, 3.159], "face": "(110)", "cells_in_the_ending": 1, "outer_planes_before_relaxing": "O, Ir₂O₂ at 1.2 Å, O at 2.4 Å", "on_the_relaxed_bare_face": "each element's outermost atom lies at a depth of 0.0 Å for O and 1.1 Å for Ir", "note": "The lattice lengths are the unstrained crystal's, and the bare levels the strained film's.", "bare_work_function_eV": 6.15}, "fit": "5 cells of IrO₂(110) on 8 of SrO(100), with [1-11] along [011], in 106.0 Å² and 232 atoms; the film is strained by +3.1% and +3.0% in the plane and −1.1% along its normal", "values": {"electron_barrier_eV": 3.32, "hole_barrier_eV": 1.45, "work_of_separation_J_per_m2": 1.25, "shortest_distance_across_A": 1.94, "interface_dipole_eV": 2.79}, "standard_errors": {}, "definitions": {"electron_barrier_eV": "The substrate's conduction edge less the Fermi level.", "hole_barrier_eV": "The Fermi level less the substrate's valence edge.", "work_of_separation_J_per_m2": "The energy to part the interface into two relaxed slabs, with the film still strained.", "shortest_distance_across_A": "The shortest distance between an atom of the substrate and one of the film.", "interface_dipole_eV": "How far joining raises the film's levels against the substrate's, from where a common vacuum level puts them."}, "search": ["the learned potential PET-MAD, with D3's dispersion, relaxed 32 placings, and has a work of separation of 1.13 J/m² for this one", "SrO ends, before relaxing and in one cell of its face, in SrO, SrO at 2.6 Å", "IrO₂ ends, before relaxing and in one cell of its face, in O, Ir₂O₂ at 1.2 Å, O at 2.4 Å"], "other_endings": [], "bonding": "shortest distance across 1.94 Å (Ir–O, the film's atom first); contacts within 1.17 times their covalent radii and 0.7 Å of both atoms' shortest: Ir–O 1.9 per nm² at 1.94–1.96 Å, O–Sr 7.5 per nm² at 2.35–2.88 Å, Ir–Sr 1.9 per nm² at 3.37–3.43 Å", "structure": {"cell_A": [[7.282, 0.0, 0.0], [0.0, 14.563, 0.0], [0.0, 0.0, 43.2]], "symbols": "Sr O Sr O Sr O Sr O Sr O Sr O Sr O Sr O Sr O Sr O Sr O Sr O Sr O Sr O Sr O Sr O Sr O Sr O Sr O Sr O Sr O Sr O Sr O Sr O Sr O Sr O Sr O Sr O Sr O Sr O Sr O Sr O Sr O Sr O Sr O Sr O Sr O Sr O Sr O Sr O Sr O Sr O Sr O Sr O Sr O Sr O Sr O Sr O Sr O Sr O Sr O Sr O Sr O Sr O Sr O Sr O O Ir Ir O O O O Ir Ir O O O O Ir Ir O O O O Ir Ir O O O O Ir Ir O O O O Ir Ir O O O O Ir Ir O O O O Ir Ir O O O O Ir Ir O O O O Ir Ir O O O O Ir Ir O O O O Ir Ir O O O O Ir Ir O O O O Ir Ir O O O O Ir Ir O O O O Ir Ir O O O O Ir Ir O O O O Ir Ir O O O O Ir Ir O O O O Ir Ir O O O", "substrate_atoms": 112, "positions_from_the_learned_potential_A": [[7.28, 0.0, 6.96], [1.82, 1.82, 7.03], [1.82, 1.82, 9.51], [7.28, 0.0, 9.51], [0.0, 0.0, 12.09], [1.82, 1.82, 12.09], [1.82, 1.82, 14.66], [0.0, 0.0, 14.66], [0.0, 0.0, 17.24], [1.82, 1.82, 17.24], [1.82, 1.8, 19.84], [0.02, 0.02, 19.77], [7.24, 14.45, 22.57], [1.83, 1.78, 22.3], [7.28, 3.64, 6.96], [1.82, 5.46, 7.03], [1.82, 5.46, 9.51], [7.28, 3.64, 9.51], [-0.0, 3.64, 12.09], [1.82, 5.46, 12.09], [1.82, 5.46, 14.66], [-0.0, 3.64, 14.66], [-0.0, 3.64, 17.24], [1.82, 5.46, 17.24], [1.8, 5.49, 19.85], [7.24, 3.67, 19.85], [7.26, 3.31, 22.53], [1.92, 5.52, 22.17], [7.28, 7.28, 6.96], [1.82, 9.1, 7.03], [1.82, 9.1, 9.51], [7.28, 7.28, 9.51], [-0.0, 7.28, 12.09], [1.82, 9.1, 12.09], [1.82, 9.1, 14.66], [-0.0, 7.28, 14.66], [-0.0, 7.28, 17.24], [1.82, 9.1, 17.24], [1.84, 9.07, 19.84], [7.19, 7.26, 19.81], [0.15, 6.99, 22.91], [1.96, 9.23, 22.15], [7.28, 10.92, 6.96], [1.82, 12.74, 7.03], [1.82, 12.74, 9.51], [7.28, 10.92, 9.51], [-0.0, 10.92, 12.09], [1.82, 12.74, 12.09], [1.82, 12.74, 14.66], [-0.0, 10.92, 14.66], [-0.0, 10.92, 17.24], [1.82, 12.74, 17.24], [1.81, 12.76, 19.83], [0.0, 10.85, 19.79], [0.16, 10.87, 22.48], [1.82, 12.8, 22.31], [3.64, 0.0, 6.96], [5.46, 1.82, 7.03], [5.46, 1.82, 9.51], [3.64, 0.0, 9.51], [3.64, -0.0, 12.09], [5.46, 1.82, 12.09], [5.46, 1.82, 14.66], [3.64, -0.0, 14.66], [3.64, -0.0, 17.24], [5.46, 1.82, 17.24], [5.44, 1.81, 19.8], [3.62, 14.55, 19.77], [3.68, 0.09, 22.53], [5.27, 1.94, 22.14], [3.64, 3.64, 6.96], [5.46, 5.46, 7.03], [5.46, 5.46, 9.51], [3.64, 3.64, 9.51], [3.64, 3.64, 12.09], [5.46, 5.46, 12.09], [5.46, 5.46, 14.66], [3.64, 3.64, 14.66], [3.64, 3.64, 17.24], [5.46, 5.46, 17.24], [5.45, 5.47, 19.74], [3.64, 3.71, 19.8], [3.5, 3.68, 22.48], [5.08, 5.7, 23.55], [3.64, 7.28, 6.96], [5.46, 9.1, 7.03], [5.46, 9.1, 9.51], [3.64, 7.28, 9.51], [3.64, 7.28, 12.09], [5.46, 9.1, 12.09], [5.46, 9.1, 14.66], [3.64, 7.28, 14.66], [3.64, 7.28, 17.24], [5.46, 9.1, 17.24], [5.48, 9.1, 19.73], [3.75, 7.3, 19.8], [3.48, 7.43, 22.73], [6.12, 8.96, 23.59], [3.64, 10.92, 6.96], [5.46, 12.74, 7.03], [5.46, 12.74, 9.51], [3.64, 10.92, 9.51], [3.64, 10.92, 12.09], [5.46, 12.74, 12.09], [5.46, 12.74, 14.66], [3.64, 10.92, 14.66], [3.64, 10.92, 17.24], [5.46, 12.74, 17.24], [5.49, 12.75, 19.79], [3.7, 10.9, 19.78], [3.62, 11.19, 22.43], [5.65, 12.61, 22.12], [3.39, 3.0, 36.24], [6.32, 1.54, 35.04], [4.14, 4.45, 35.13], [5.94, 3.54, 35.18], [0.87, 2.44, 35.17], [3.41, 2.99, 33.9], [6.33, 1.53, 33.14], [3.42, 2.99, 31.97], [7.06, 2.99, 31.97], [1.58, 2.09, 31.97], [5.25, 3.89, 31.97], [6.33, 1.53, 30.78], [3.42, 2.99, 30.01], [6.33, 1.53, 28.84], [4.16, 4.47, 28.81], [5.96, 3.55, 28.83], [0.89, 2.43, 28.84], [3.43, 3.0, 27.67], [6.34, 1.52, 26.9], [3.43, 2.98, 25.75], [7.09, 2.97, 25.72], [1.61, 2.09, 25.69], [5.27, 3.85, 25.62], [6.5, 1.47, 24.55], [4.85, 5.91, 36.24], [0.49, 4.45, 35.04], [5.59, 7.36, 35.13], [0.12, 6.46, 35.18], [2.32, 5.36, 35.17], [4.87, 5.9, 33.9], [0.5, 4.45, 33.14], [4.87, 5.9, 31.97], [1.23, 5.9, 31.97], [3.03, 5.0, 31.97], [6.71, 6.8, 31.97], [0.5, 4.44, 30.78], [4.87, 5.9, 30.01], [0.51, 4.45, 28.84], [5.6, 7.35, 28.79], [0.12, 6.45, 28.82], [2.35, 5.35, 28.83], [4.87, 5.91, 27.56], [0.51, 4.44, 26.91], [4.91, 5.86, 25.53], [1.26, 5.88, 25.73], [3.07, 4.97, 25.6], [6.72, 6.82, 25.54], [0.55, 4.44, 24.56], [6.31, 8.83, 36.24], [1.95, 7.36, 35.04], [7.05, 10.28, 35.13], [1.58, 9.37, 35.18], [3.78, 8.27, 35.17], [6.32, 8.82, 33.9], [1.96, 7.36, 33.14], [6.33, 8.81, 31.97], [2.69, 8.81, 31.97], [4.49, 7.91, 31.97], [0.88, 9.71, 31.97], [1.96, 7.36, 30.78], [6.33, 8.81, 30.01], [1.96, 7.36, 28.83], [7.04, 10.24, 28.81], [1.57, 9.36, 28.83], [3.8, 8.26, 28.82], [6.31, 8.8, 27.56], [1.96, 7.36, 26.91], [6.27, 8.85, 25.54], [2.65, 8.83, 25.72], [4.46, 7.9, 25.54], [0.83, 9.74, 25.62], [1.92, 7.37, 24.56], [0.48, 11.74, 36.24], [3.41, 10.28, 35.04], [1.22, 13.19, 35.13], [3.03, 12.28, 35.18], [5.23, 11.18, 35.17], [0.5, 11.73, 33.9], [3.41, 10.27, 33.14], [0.5, 11.73, 31.97], [4.14, 11.73, 31.97], [5.95, 10.82, 31.97], [2.34, 12.63, 31.97], [3.42, 10.27, 30.78], [0.5, 11.72, 30.01], [3.41, 10.27, 28.84], [1.23, 13.18, 28.83], [3.04, 12.28, 28.84], [5.24, 11.16, 28.83], [0.48, 11.72, 27.66], [3.41, 10.28, 26.91], [0.48, 11.75, 25.75], [4.1, 11.75, 25.72], [5.92, 10.86, 25.62], [2.3, 12.64, 25.7], [3.33, 10.28, 24.58], [1.94, 0.09, 36.24], [4.86, 13.19, 35.04], [2.68, 1.54, 35.13], [4.49, 0.63, 35.18], [6.69, 14.09, 35.17], [1.96, 0.08, 33.9], [4.87, 13.18, 33.14], [1.96, 0.08, 31.97], [5.6, 0.07, 31.97], [0.12, 13.74, 31.97], [3.8, 0.98, 31.97], [4.87, 13.18, 30.78], [1.96, 0.07, 30.01], [4.87, 13.18, 28.84], [2.69, 1.53, 28.83], [4.5, 0.63, 28.83], [6.71, 14.08, 28.83], [1.97, 0.07, 27.66], [4.86, 13.2, 26.9], [1.95, 0.09, 25.74], [5.59, 0.08, 25.69], [0.11, 13.72, 25.57], [3.79, 1.0, 25.59], [4.68, 13.27, 24.55]], "relaxed_positions_A": [[7.28, 0.0, 6.96], [1.82, 1.82, 7.03], [1.82, 1.82, 9.51], [7.28, 0.0, 9.51], [0.0, 0.0, 12.09], [1.82, 1.82, 12.09], [1.82, 1.82, 14.66], [0.0, 0.0, 14.66], [0.0, 0.0, 17.24], [1.82, 1.82, 17.24], [1.82, 1.79, 19.84], [0.02, 0.01, 19.8], [7.24, 14.48, 22.55], [1.84, 1.77, 22.31], [7.28, 3.64, 6.96], [1.82, 5.46, 7.03], [1.82, 5.46, 9.51], [7.28, 3.64, 9.51], [0.0, 3.64, 12.09], [1.82, 5.46, 12.09], [1.82, 5.46, 14.66], [0.0, 3.64, 14.66], [0.0, 3.64, 17.24], [1.82, 5.46, 17.24], [1.8, 5.48, 19.84], [7.24, 3.67, 19.86], [7.29, 3.36, 22.49], [1.92, 5.5, 22.17], [7.28, 7.28, 6.96], [1.82, 9.1, 7.03], [1.82, 9.1, 9.51], [7.28, 7.28, 9.51], [0.0, 7.28, 12.09], [1.82, 9.1, 12.09], [1.82, 9.1, 14.66], [0.0, 7.28, 14.66], [0.0, 7.28, 17.24], [1.82, 9.1, 17.24], [1.83, 9.07, 19.83], [7.19, 7.26, 19.85], [0.21, 7.11, 22.83], [1.86, 9.15, 22.17], [7.28, 10.92, 6.96], [1.82, 12.74, 7.03], [1.82, 12.74, 9.51], [7.28, 10.92, 9.51], [0.0, 10.92, 12.09], [1.82, 12.74, 12.09], [1.82, 12.74, 14.66], [0.0, 10.92, 14.66], [0.0, 10.92, 17.24], [1.82, 12.74, 17.24], [1.8, 12.77, 19.83], [-0.01, 10.86, 19.83], [0.11, 10.89, 22.44], [1.78, 12.78, 22.32], [3.64, 0.0, 6.96], [5.46, 1.82, 7.03], [5.46, 1.82, 9.51], [3.64, 0.0, 9.51], [3.64, 0.0, 12.09], [5.46, 1.82, 12.09], [5.46, 1.82, 14.66], [3.64, 0.0, 14.66], [3.64, 0.0, 17.24], [5.46, 1.82, 17.24], [5.44, 1.81, 19.8], [3.62, 14.54, 19.8], [3.7, 0.05, 22.51], [5.3, 1.92, 22.15], [3.64, 3.64, 6.96], [5.46, 5.46, 7.03], [5.46, 5.46, 9.51], [3.64, 3.64, 9.51], [3.64, 3.64, 12.09], [5.46, 5.46, 12.09], [5.46, 5.46, 14.66], [3.64, 3.64, 14.66], [3.64, 3.64, 17.24], [5.46, 5.46, 17.24], [5.45, 5.46, 19.73], [3.65, 3.7, 19.84], [3.51, 3.66, 22.45], [5.06, 5.7, 23.6], [3.64, 7.28, 6.96], [5.46, 9.1, 7.03], [5.46, 9.1, 9.51], [3.64, 7.28, 9.51], [3.64, 7.28, 12.09], [5.46, 9.1, 12.09], [5.46, 9.1, 14.66], [3.64, 7.28, 14.66], [3.64, 7.28, 17.24], [5.46, 9.1, 17.24], [5.47, 9.1, 19.71], [3.74, 7.3, 19.86], [3.49, 7.39, 22.67], [6.12, 8.98, 23.63], [3.64, 10.92, 6.96], [5.46, 12.74, 7.03], [5.46, 12.74, 9.51], [3.64, 10.92, 9.51], [3.64, 10.92, 12.09], [5.46, 12.74, 12.09], [5.46, 12.74, 14.66], [3.64, 10.92, 14.66], [3.64, 10.92, 17.24], [5.46, 12.74, 17.24], [5.48, 12.76, 19.78], [3.67, 10.89, 19.81], [3.58, 11.16, 22.4], [5.6, 12.63, 22.12], [3.39, 3.01, 36.21], [6.32, 1.54, 35.01], [4.13, 4.46, 35.1], [5.94, 3.55, 35.14], [0.86, 2.45, 35.13], [3.41, 3.0, 33.87], [6.32, 1.54, 33.1], [3.41, 3.0, 31.93], [7.05, 2.99, 31.93], [1.58, 2.09, 31.93], [5.25, 3.89, 31.93], [6.33, 1.54, 30.74], [3.42, 2.99, 29.97], [6.33, 1.53, 28.8], [4.16, 4.47, 28.79], [5.96, 3.54, 28.79], [0.88, 2.44, 28.8], [3.42, 3.01, 27.65], [6.34, 1.52, 26.88], [3.43, 2.98, 25.75], [7.08, 2.98, 25.72], [1.61, 2.09, 25.68], [5.27, 3.86, 25.63], [6.49, 1.48, 24.53], [4.85, 5.92, 36.21], [0.49, 4.46, 35.01], [5.59, 7.37, 35.1], [0.12, 6.46, 35.14], [2.32, 5.36, 35.13], [4.87, 5.91, 33.87], [0.5, 4.45, 33.1], [4.87, 5.91, 31.93], [1.23, 5.91, 31.93], [3.03, 5.0, 31.93], [6.71, 6.81, 31.93], [0.5, 4.45, 30.74], [4.87, 5.9, 29.97], [0.51, 4.45, 28.81], [5.6, 7.36, 28.77], [0.13, 6.45, 28.8], [2.34, 5.36, 28.8], [4.87, 5.92, 27.56], [0.51, 4.44, 26.89], [4.9, 5.87, 25.54], [1.27, 5.89, 25.71], [3.06, 4.98, 25.61], [6.72, 6.82, 25.56], [0.55, 4.44, 24.55], [6.3, 8.83, 36.21], [1.95, 7.37, 35.01], [7.05, 10.28, 35.1], [1.57, 9.37, 35.14], [3.78, 8.27, 35.13], [6.32, 8.82, 33.87], [1.95, 7.36, 33.1], [6.33, 8.82, 31.93], [2.69, 8.82, 31.93], [4.49, 7.92, 31.93], [0.88, 9.72, 31.93], [1.96, 7.36, 30.74], [6.33, 8.82, 29.97], [1.96, 7.36, 28.8], [7.04, 10.25, 28.79], [1.58, 9.36, 28.8], [3.79, 8.27, 28.8], [6.33, 8.8, 27.57], [1.96, 7.36, 26.88], [6.29, 8.85, 25.56], [2.66, 8.83, 25.71], [4.48, 7.9, 25.58], [0.86, 9.74, 25.62], [1.95, 7.36, 24.54], [0.48, 11.74, 36.21], [3.4, 10.28, 35.01], [1.22, 13.19, 35.1], [3.03, 12.29, 35.14], [5.23, 11.19, 35.13], [0.5, 11.74, 33.87], [3.41, 10.28, 33.1], [0.5, 11.73, 31.93], [4.14, 11.73, 31.93], [5.95, 10.83, 31.93], [2.34, 12.63, 31.93], [3.42, 10.27, 30.74], [0.5, 11.73, 29.97], [3.41, 10.27, 28.81], [1.23, 13.18, 28.81], [3.04, 12.28, 28.8], [5.24, 11.18, 28.8], [0.48, 11.72, 27.64], [3.42, 10.28, 26.89], [0.51, 11.75, 25.74], [4.13, 11.75, 25.71], [5.94, 10.86, 25.63], [2.32, 12.64, 25.67], [3.37, 10.28, 24.57], [1.94, 0.09, 36.21], [4.86, 13.19, 35.01], [2.68, 1.54, 35.1], [4.49, 0.64, 35.14], [6.69, 14.1, 35.13], [1.95, 0.08, 33.87], [4.87, 13.19, 33.1], [1.96, 0.08, 31.93], [5.6, 0.08, 31.93], [0.12, 13.74, 31.93], [3.79, 0.98, 31.93], [4.87, 13.19, 30.74], [1.96, 0.08, 29.97], [4.87, 13.19, 28.8], [2.69, 1.54, 28.81], [4.5, 0.63, 28.8], [6.7, 14.09, 28.8], [1.97, 0.07, 27.64], [4.87, 13.21, 26.87], [1.96, 0.09, 25.72], [5.6, 0.08, 25.68], [0.13, 13.73, 25.56], [3.8, 1.0, 25.57], [4.71, 13.27, 24.54]], "largest_force_eV_per_A": 0.077}, "notes_on_the_results": {"warnings": ["The joined cell has rearranged, moving an atom of O in SrO by 1.4 Å, and another search could end elsewhere."]}, "run_times": ["structure search with the learned potential PET-MAD and D3 (232 atoms): 914 s on 16 vCPUs (Intel Xeon).", "r²SCAN+rVV10 potentials and edges of a bulk crystal in our DFT code (2 atoms): 6 s on 16 vCPUs (Intel Xeon).", "HSE06 band edges of a bulk crystal in our DFT code (2 atoms): 6 s on 16 vCPUs (Intel Xeon).", "r²SCAN+rVV10 relaxation of a slab in our DFT code, 3 runs (112 to 232 atoms): 55 to 815 s each on 16 vCPUs (AMD EPYC).", "r²SCAN+rVV10 single point of a slab in our DFT code (232 atoms): 613 s on 60 vCPUs (Intel Xeon).", "r²SCAN+rVV10 single point of a slab in our DFT code, 2 runs (112 to 120 atoms): 84 to 138 s each on 16 vCPUs (AMD EPYC)."]}